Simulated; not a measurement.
{"formula": "Ra2ZnSb2", "space_group": "Ibam", "property": "band gap", "method": {"name": "HSE06, without phonons or spin–orbit coupling, but for the values that name the coupling", "program": "dft", "known_error": "In our tests on 150 semiconductors to which it gave 1 to 4 eV, HSE06 missed the measured gap by 0.3 eV on average, and was up to about 1 eV too narrow in ionic ones."}, "notes": ["HSE06's band edges were sought on its k-mesh, at points where the ground state's bands lie at or near their edges, and where its own levels pointed to a narrower gap. So a place that symmetry doesn't fix is usually taken from those bands, and is only rough.", "The change that spin–orbit coupling makes to the gap is from HSE06 made self-consistent with it.", "In our tests on 16 gaps under 4 eV, HSE06 with the coupling was 0.2 eV narrower than measured on average, and it can be 1 eV narrower in an ionic crystal.", "Coordinates of k are in the reciprocal axes of the conventional cell.", "The remaining notes are on the crystal's structure and ground state.", "Nearly all the compounds of Ra from which the hull is built are copies of like elements' compounds, so a missing competing phase is likelier than usual."], "values": {"band_gap_eV": 1.02, "gap_type": "indirect", "valence_top_at": "near k = (0, 0, 0.13)", "conduction_bottom_at": "near k = (0, 0.97, 0.28)", "least_direct_gap_eV": 1.1, "least_direct_gap_at": "near k = (0, 1, 0.23)", "band_gap_with_spin_orbit_eV": 0.78, "least_direct_gap_with_spin_orbit_eV": 0.92}, "structure": {"cell": {"a": 7.376, "b": 14.512, "c": 7.09}, "sites": [["Ra", "8j", 0.2006, 0.3623, 0], ["Zn", "4a", 0, 0, 0.25], ["Sb", "8j", 0.1995, 0.1077, 0]], "relaxed_in": "r²SCAN+rVV10", "starting_structure": "a guess, made by putting other elements into another crystal's structure, with its cell estimated from like compounds, by learned potentials and a fit to DFT's volumes"}, "ground_state": {"method": "r²SCAN+rVV10", "program": "dft", "energy_above_hull_meV_per_atom": 0, "band_gap_eV": 0.76, "band_gap_with_spin_orbit_eV": 0.57, "magnetic_order": "none"}, "run_times": {"this_property": ["HSE06 single point with band energies, 2 runs (10 atoms): 27 s (16 k-points, bands at 4 k-points) and 58 s (48 k-points, bands at 9 k-points) on 32 vCPUs (Intel Xeon).", "HSE06+SOC single point with band energies (10 atoms, 16 k-points, bands at 4 k-points): 44 min on 32 vCPUs (Intel Xeon).", "Together these used 24 vCPU-hours."]}}